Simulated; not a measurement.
{"material": "amorphous Ge₃₀Sb₁₉Si₉Se₄₂", "family": "chalcogenide glasses", "design": {"Ge": 30, "As": 0, "Sb": 19, "Si": 9, "Ga": 0, "chalcogens": {"Se": 100}}, "nominal_atomic_percent": {"Ge": 30, "Sb": 19, "Si": 9, "Se": 42.0}, "method": "One small cell of this glass, which a learned potential quenched from the melt. r²SCAN-D3 in the DFT code relaxed the atoms without spin, in a cell whose volume the potential had set, and HSE06 was run on the result. A gap lies between a cell's highest filled and lowest empty levels at Γ. The gap without tail states leaves about four orbitals per hundred atoms out of each band. The formation energy is from the elements' crystals, with no correction. The quench is many orders of magnitude faster than any real melt's, and the glass has no hydrogen or pores, so a deposited film may be denser or lighter. This composition may crystallise or unmix when it is really melted. In tests r²SCAN-D3 lowered the potential's resting cells by 20 to 75 meV/atom, so the potential's structures are approximate.", "check_against_measurements": "None of these values has been checked against measurements.", "atoms_in_the_cell": {"Ge": 24, "Sb": 14, "Se": 33, "Si": 7}, "shows_crystalline_order": false, "formation_energy_ev_per_atom": -0.125, "r2scan_gap_ev": 0.551, "r2scan_gap_without_tail_states_ev": 1.319, "hse06_gap_ev": 0.804, "hse06_gap_without_tail_states_ev": 1.691, "relaxation": {"converged": true, "steps": 13, "energy_change_ev": -2.112, "largest_force_left_ev_per_angstrom": 0.059}, "structure_from_the_learned_potential": {"cubic_cell_side_angstrom": 13.135, "positions_angstrom": {"Ge": [[1.035, 9.145, 4.993], [1.027, 8.12, 12.057], [2.15, 4.954, 8.511], [3.983, 5.554, 10.147], [8.658, 6.096, 3.262], [3.662, 3.804, 3.82], [7.797, 9.901, 11.611], [0.583, 3.027, 8.404], [7.904, 8.642, 9.079], [1.376, 3.913, 2.995], [4.85, 12.333, 10.652], [1.296, 6.662, 5.136], [3.193, 7.928, 2.318], [8.007, 4.893, 11.317], [3.355, 7.799, 13.003], [5.274, 6.939, 3.1], [7.361, 4.101, 2.547], [9.91, 11.053, 0.937], [5.716, 6.755, 5.52], [2.166, 8.66, 8.805], [4.352, 5.504, 12.726], [8.82, 8.492, 6.657], [5.048, 4.772, 2.001], [7.532, 9.59, 4.862]], "Sb": [[5.724, 10.864, 1.495], [0.768, 1.196, 10.352], [11.082, 8.255, 10.757], [2.309, 0.542, 1.996], [9.465, 8.522, 0.063], [4.985, 9.822, 12.05], [7.37, 8.45, 2.414], [8.327, 5.965, 5.926], [7.741, 12.205, 13.099], [3.456, 5.307, 6.072], [10.325, 11.741, 3.533], [2.828, 12.865, 8.933], [11.49, 9.126, 4.135], [4.983, 1.531, 4.295]], "Se": [[8.928, 1.331, 7.283], [8.739, 2.939, 0.967], [6.702, 6.466, 12.607], [13.037, 12.442, 2.762], [5.474, 9.103, 5.98], [12.362, 5.52, 5.696], [5.314, 1.421, 11.582], [1.231, 6.362, 2.657], [11.412, 3.666, 8.752], [4.029, 1.934, 8.042], [6.155, 4.547, 9.352], [12.093, 13.05, 8.904], [11.519, 11.988, 12.519], [6.662, 12.014, 9.024], [1.914, 10.18, 6.977], [9.282, 6.631, 9.716], [4.99, 1.242, 1.719], [12.046, 2.576, 0.365], [2.213, 3.502, 12.325], [11.081, 9.194, 6.677], [13.109, 9.154, 0.968], [2.107, 12.159, 13.027], [4.39, 7.819, 9.281], [9.685, 10.293, 9.83], [7.283, 2.714, 4.496], [1.458, 10.07, 10.6], [0.64, 6.846, 8.649], [2.695, 9.947, 3.407], [0.803, 2.075, 6.178], [10.802, 5.806, 2.159], [7.708, 11.884, 4.477], [9.176, 1.296, 10.79], [10.932, 2.541, 4.042]], "Si": [[5.747, 2.269, 9.517], [10.73, 3.533, 1.978], [0.092, 11.424, 0.739], [10.534, 1.559, 8.926], [1.121, 2.709, 0.944], [7.636, 0.943, 9.123], [12.898, 3.527, 4.744]]}}, "structure_relaxed_by_dft": {"cubic_cell_side_angstrom": 13.135, "positions_angstrom": {"Ge": [[0.956, 9.05, 5.018], [0.767, 7.964, 12.03], [2.322, 4.879, 8.464], [4.169, 5.605, 10.041], [8.581, 5.97, 3.349], [3.762, 3.641, 3.764], [7.659, 9.984, 12.219], [0.776, 2.9, 8.253], [7.686, 8.152, 9.11], [1.497, 3.932, 2.913], [5.039, 12.984, 11.052], [1.319, 6.611, 5.092], [3.214, 7.851, 2.221], [7.955, 4.816, 11.127], [3.239, 7.877, 12.887], [5.243, 6.799, 3.028], [7.366, 3.975, 2.477], [9.781, 11.325, 1.298], [5.609, 6.757, 5.458], [1.96, 8.555, 8.848], [4.321, 5.596, 12.71], [8.73, 8.252, 6.792], [5.073, 4.654, 1.866], [7.496, 9.485, 5.064]], "Sb": [[5.736, 10.817, 1.706], [0.998, 1.045, 10.131], [10.776, 8.63, 10.982], [2.199, 0.673, 1.879], [9.609, 8.693, 0.513], [4.918, 9.916, 12.269], [7.331, 8.345, 2.6], [8.095, 5.748, 5.99], [7.591, 12.397, 0.24], [3.46, 5.223, 5.982], [10.464, 11.848, 3.896], [3.312, 12.966, 8.892], [11.404, 9.086, 4.333], [4.925, 1.239, 3.987]], "Se": [[9.228, 1.065, 7.175], [8.829, 2.907, 0.916], [6.694, 6.422, 12.439], [13.106, 12.191, 3.002], [5.341, 9.05, 6.045], [12.494, 5.4, 5.694], [5.446, 2.342, 11.303], [1.232, 6.353, 2.655], [11.647, 3.568, 8.683], [4.26, 2.007, 7.699], [6.294, 4.897, 8.904], [12.267, 12.913, 8.79], [11.372, 12.218, 12.852], [6.609, 12.324, 9.13], [1.726, 10.103, 7.011], [9.557, 6.559, 9.878], [4.737, 1.432, 1.378], [12.149, 3.07, 0.126], [2.301, 3.937, 12.227], [11.053, 8.807, 6.865], [12.884, 9.087, 0.918], [1.971, 12.067, 13.1], [4.254, 7.905, 9.224], [8.893, 10.226, 10.037], [7.22, 2.414, 4.308], [1.162, 9.955, 10.57], [0.655, 6.597, 8.703], [2.537, 9.814, 3.367], [0.953, 1.969, 6.004], [10.779, 5.801, 2.418], [7.716, 11.752, 4.638], [9.322, 1.472, 10.651], [11.118, 2.39, 3.859]], "Si": [[5.967, 2.576, 9.137], [10.779, 3.565, 1.904], [13.117, 11.362, 0.907], [10.752, 1.464, 8.847], [1.215, 2.928, 0.783], [7.798, 1.102, 8.964], [13.005, 3.452, 4.638]]}}, "run_times": ["a learned potential's quench at 0.5 K/ps in LAMMPS, 4 melts to a run, 4 runs (400 atoms): 5,969 to 9,394 s each on 4 vCPUs (AMD EPYC).", "a learned potential's quench of 6 small cells in LAMMPS (81 atoms): 335 s on 4 vCPUs (AMD EPYC).", "r²SCAN-D3 relaxation, 6 runs (78 to 84 atoms): 112 to 411 s each on 16 vCPUs (AMD EPYC, Intel Xeon).", "r²SCAN-D3 single point, 6 runs (78 to 84 atoms): 11 to 18 s each on 16 vCPUs (AMD EPYC).", "HSE06 single point, 6 runs (78 to 84 atoms): 24 to 44 s each on 16 vCPUs (AMD EPYC)."]}